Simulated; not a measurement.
{"material": "Pbam Ca₂SnO₄(111) on Fddd SrN₆(113)", "family": "junctions of semiconductors and insulators", "design": {"substrate": "SrN6", "film": "Ca2SnO4", "fit": 1}, "method": "One abrupt interface between two stoichiometric slabs in vacuum, at 0 K, with the film strained to the substrate. Each crystal was relaxed beforehand in r²SCAN+rVV10 in VASP. The learned potential PET-MAD ranked its faces and endings, and with D3 chose the arrangement, and but for a ferromagnet set the film's thinning and inner displacements and each slab's far face, which DFT holds as they are. r²SCAN+rVV10 in our DFT code (PAW, 480 eV, dipole correction) relaxed up to 6 Å on each side of the interface, and the same atoms of each slab alone, for up to three pairs of endings. The values are those of the pair with the highest work of separation less what its two cuts cost in the potential. Band edges are those of the unstrained bulk crystals in HSE06, plus any spin–orbit shift from r²SCAN in VASP, lined up by the atoms' potentials in each slab's middle, and followed to the interface along any field there.", "check_against_measurements": {"summary": "The valence offsets were compared with published measurements on 103 pairs, whatever face was measured, and the conduction offsets on 40, many of them derived from measured gaps. They were 0.91 and 0.93 eV off (root mean square). Half of the valence offsets were within 0.38 eV, but 19 missed by over 1 eV, and the worst by 3.9 eV. Sorted afterwards, those with a face that is said to be made neutral by a partly filled plane, or with a warning of a field, did no better than predicting no change, and those with a gap of over 6 eV were about 1.2 eV off. The work and the dipole are unchecked. About a fifth of the library was added after this comparison: most of its magnets, ordered alloys and semimetals, every crystal of over 24 atoms, and those with Pr, Nd or a noble gas.", "properties": {"valence offset": {"bar": "missed, with a mean error in a change of 0.92 eV, against a bar of 0.35 and 1.76 for predicting no change", "least_change_taken_as_resolved": "0.95 eV"}, "conduction offset": {"bar": "missed, with a mean error in a change of 0.70 eV, against a bar of 0.35 and 1.42 for predicting no change", "least_change_taken_as_resolved": "0.95 eV"}}}, "known_limit": "Our DFT code often warns that a k-mesh, which is shifted off Γ, lacks the crystal's symmetry. For 107 bulk crystals with that warning, the HSE06 gaps were within 0.1 eV of VASP's. Its effect on the slabs is untested.", "warnings": ["Nothing tests whether the two crystals would react, or whether this interface could be grown. Other faces, endings or oxygen contents can give very different values."], "caution": "Some of these results are doubtful; see the notes after them.", "substrate": {"formula": "SrN6", "space_group": "Fddd", "lattice_lengths_A": [6.105, 11.567, 11.611], "face": "(113)", "cells_in_the_ending": 1, "outer_planes_before_relaxing": "N₂, SrN₃ at 0.5 Å, N₂ at 1.0 Å, SrN₃ at 1.6 Å", "hse06_gap_eV": 4.91, "spin_orbit_coupling_included": true, "bare_ionisation_energy_eV": 6.47, "bare_electron_affinity_eV": 1.56}, "film": {"formula": "Ca2SnO4", "space_group": "Pbam", "lattice_lengths_A": [5.748, 9.68, 3.268], "face": "(111)", "cells_in_the_ending": 1, "outer_planes_before_relaxing": "CaO₃, CaO at 0.7 Å, Sn₂O at 1.0 Å, Ca at 1.2 Å", "hse06_gap_eV": 4.47, "spin_orbit_coupling_included": true, "bare_ionisation_energy_eV": 6.27, "bare_electron_affinity_eV": 1.8}, "fit": "1 cell of Ca₂SnO₄(111) on 1 of SrN₆(113), with [10-1] along [1-10], in 65.2 Å² and 182 atoms; the film is strained by +2.2% and −4.4% in the plane and +1.0% along its normal", "values": {"valence_offset_eV": -0.19, "conduction_offset_eV": -0.63, "work_of_separation_J_per_m2": 0.84, "shortest_distance_across_A": 2.41, "interface_dipole_eV": -0.39, "alignment": "staggered (type II), with the lower conduction edge in Ca₂SnO₄ and the higher valence edge in SrN₆"}, "standard_errors": {}, "definitions": {"valence_offset_eV": "The film's valence edge less the substrate's.", "conduction_offset_eV": "The film's conduction edge less the substrate's.", "work_of_separation_J_per_m2": "The energy to part the interface into two relaxed slabs, with the film still strained.", "shortest_distance_across_A": "The shortest distance between an atom of the substrate and one of the film.", "interface_dipole_eV": "How far joining raises the film's levels against the substrate's, from where a common vacuum level puts them."}, "search": ["the learned potential PET-MAD, with D3's dispersion, relaxed 32 placings, and has a work of separation of 0.85 J/m² for this one", "SrN₆ ends, before relaxing and in one cell of its face, in N₂, SrN₃ at 0.5 Å, N₂ at 1.0 Å, SrN₃ at 1.6 Å", "Ca₂SnO₄ ends, before relaxing and in one cell of its face, in CaO₃, CaO at 0.7 Å, Sn₂O at 1.0 Å, Ca at 1.2 Å"], "other_endings": [], "bonding": "shortest distance across 2.41 Å (O–Sr, the film's atom first); contacts within 1.17 times their covalent radii and 0.7 Å of both atoms' shortest: O–Sr 4.6 per nm² at 2.41–2.66 Å, Ca–N 6.1 per nm² at 2.50–2.81 Å", "structure": {"cell_A": [[6.54, 0.0, 0.0], [-2.265, 9.965, 0.0], [0.0, 0.0, 50.4]], "symbols": "N N N N N Sr N N Sr N N N N N N N N N N Sr N N Sr N N N N N N N N N N Sr N N Sr N N N N N N N N N N Sr N N Sr N N N N N N N N N N Sr N N Sr N N N N N N N N N N Sr N N Sr N N N N N O O Ca O Ca O Sn Sn O Ca O Ca O O O O Ca O Ca O Sn Sn O Ca O Ca O O O O Ca O Ca O Sn Sn O Ca O Ca O O O O Ca O Ca O Sn Sn O Ca O Ca O O O O Ca O Ca O Sn Sn O Ca O Ca O O O O Ca O Ca O Sn Sn O Ca O Ca O O O O Ca O Ca O Sn Sn O Ca O Ca O O", "substrate_atoms": 84, "positions_from_the_learned_potential_A": [[0.22, 3.18, 6.64], [5.66, 2.8, 6.68], [3.61, 7.78, 7.07], [0.49, 7.76, 6.95], [4.55, 2.39, 6.71], [2.03, 9.8, 7.37], [3.91, 6.77, 7.53], [0.73, 6.81, 7.59], [2.47, 3.73, 7.94], [2.08, 1.02, 8.08], [4.21, 5.72, 8.0], [0.95, 5.86, 8.26], [0.99, 0.73, 8.37], [-0.11, 0.47, 8.69], [1.64, 8.82, 9.75], [0.55, 8.45, 9.96], [0.85, 3.28, 10.04], [4.1, 3.24, 9.98], [-0.54, 8.06, 10.13], [-0.81, 5.38, 10.22], [1.08, 2.35, 10.7], [4.34, 2.35, 10.7], [3.86, 9.28, 11.14], [3.52, 6.59, 11.25], [1.31, 1.39, 11.34], [4.58, 1.48, 11.44], [2.43, 6.24, 11.5], [1.33, 5.9, 11.76], [5.37, 4.38, 12.81], [4.27, 4.04, 13.07], [2.16, 8.85, 13.18], [-1.11, 8.87, 13.2], [3.18, 3.69, 13.31], [2.85, 1.01, 13.46], [2.43, 7.93, 13.86], [-0.84, 7.93, 13.86], [1.0, 4.89, 14.25], [0.68, 2.21, 14.41], [2.7, 6.99, 14.51], [-0.57, 7.01, 14.54], [-0.42, 1.85, 14.64], [5.02, 1.52, 14.91], [0.26, 9.96, 15.95], [-0.84, 9.62, 16.22], [-0.69, 4.46, 16.32], [2.58, 4.48, 16.35], [-1.94, 9.27, 16.45], [4.27, 6.58, 16.61], [-0.42, 3.54, 17.0], [2.85, 3.54, 17.0], [4.69, 0.5, 17.4], [2.1, 7.78, 17.56], [-0.15, 2.6, 17.66], [3.12, 2.62, 17.69], [1.0, 7.43, 17.79], [-0.09, 7.09, 18.05], [3.95, 5.57, 19.1], [2.84, 5.22, 19.26], [2.92, 0.06, 19.4], [6.19, 0.14, 19.62], [1.73, 4.86, 19.38], [1.43, 2.22, 19.76], [0.83, 9.26, 20.27], [4.13, 9.15, 20.28], [-0.45, 6.1, 20.52], [-0.72, 3.39, 20.75], [0.99, 8.47, 21.12], [4.33, 8.21, 20.95], [4.75, 2.98, 20.99], [3.68, 2.57, 21.26], [1.16, 1.15, 22.29], [0.13, 0.87, 22.76], [4.7, 5.45, 22.67], [1.63, 5.67, 22.11], [5.65, 0.56, 23.25], [2.66, 7.97, 23.1], [4.79, 4.57, 23.43], [1.8, 4.82, 22.89], [3.28, 1.63, 23.9], [0.52, 7.13, 24.39], [4.87, 3.65, 24.16], [1.98, 4.0, 23.71], [-0.62, 7.4, 24.34], [-1.74, 7.7, 24.38], [0.47, 1.89, 43.76], [4.12, 3.27, 43.56], [-1.0, 6.92, 43.55], [-0.2, 8.98, 43.38], [2.7, 1.56, 43.4], [1.2, 6.5, 43.21], [1.64, 8.39, 42.71], [-0.56, 3.25, 42.79], [4.54, 0.27, 42.73], [3.01, 5.06, 42.66], [3.66, 7.67, 42.37], [0.24, 0.06, 42.39], [1.36, 3.77, 41.9], [5.37, 5.14, 42.13], [2.02, 1.0, 41.12], [5.81, 2.38, 40.93], [0.59, 5.9, 40.86], [1.41, 8.16, 40.68], [4.25, 0.87, 40.46], [2.84, 5.66, 40.36], [3.41, 7.56, 40.17], [1.24, 2.62, 40.17], [3.93, 9.47, 40.06], [4.73, 4.35, 39.87], [-1.19, 6.91, 39.56], [-0.39, 9.2, 39.51], [3.14, 2.85, 39.26], [0.43, 4.26, 39.23], [3.67, 0.15, 38.34], [0.96, 1.57, 38.33], [2.2, 5.19, 38.12], [3.05, 7.44, 38.05], [5.92, 0.06, 37.74], [4.44, 4.88, 37.59], [-1.53, 6.78, 37.43], [2.87, 1.8, 37.43], [-0.96, 8.69, 37.27], [-0.17, 3.54, 37.13], [0.44, 6.13, 36.81], [1.29, 8.38, 36.75], [4.79, 2.04, 36.54], [2.08, 3.45, 36.53], [3.05, 9.33, 35.59], [2.61, 0.78, 35.58], [3.85, 4.4, 35.37], [4.7, 6.65, 35.3], [-1.23, 9.24, 34.98], [-0.44, 4.09, 34.84], [0.12, 5.99, 34.68], [4.52, 1.01, 34.68], [0.69, 7.9, 34.52], [1.48, 2.75, 34.38], [2.09, 5.34, 34.06], [2.94, 7.59, 33.99], [-0.1, 1.25, 33.78], [3.73, 2.66, 33.77], [-1.84, 8.54, 32.83], [1.99, 9.95, 32.83], [5.5, 3.61, 32.61], [-0.19, 5.86, 32.55], [0.42, 8.45, 32.23], [1.21, 3.3, 32.09], [1.77, 5.2, 31.93], [6.18, 0.22, 31.93], [2.34, 7.11, 31.77], [3.13, 1.96, 31.62], [3.74, 4.55, 31.3], [4.59, 6.8, 31.24], [1.55, 0.46, 31.03], [5.38, 1.87, 31.02], [-0.18, 7.75, 30.11], [3.64, 9.14, 30.11], [0.61, 2.81, 29.85], [1.44, 5.08, 29.81], [2.07, 7.64, 29.48], [2.84, 2.52, 29.34], [3.39, 4.44, 29.18], [-1.0, 9.37, 29.2], [3.97, 6.34, 29.01], [4.8, 1.21, 28.87], [5.33, 3.74, 28.66], [-0.32, 6.05, 28.5], [0.96, 9.68, 28.36], [0.45, 1.0, 28.26], [1.47, 6.94, 27.3], [-1.13, 8.31, 27.38], [2.24, 1.99, 27.15], [3.11, 4.32, 27.04], [3.79, 6.92, 26.68], [4.42, 1.75, 26.43], [5.12, 3.61, 26.55], [0.78, 8.72, 26.54], [-0.92, 5.51, 26.36], [6.38, 0.44, 25.97], [0.46, 2.96, 26.18], [1.23, 5.03, 25.83], [2.57, 8.77, 25.61], [2.13, 0.23, 25.5]], "relaxed_positions_A": [[0.22, 3.18, 6.64], [5.66, 2.8, 6.68], [3.61, 7.78, 7.07], [0.49, 7.76, 6.95], [4.55, 2.39, 6.71], [2.03, 9.8, 7.37], [3.91, 6.77, 7.53], [0.73, 6.81, 7.59], [2.47, 3.73, 7.94], [2.08, 1.02, 8.08], [4.21, 5.72, 8.0], [0.95, 5.86, 8.26], [0.99, 0.73, 8.37], [-0.11, 0.47, 8.69], [1.64, 8.82, 9.75], [0.55, 8.45, 9.96], [0.85, 3.28, 10.04], [4.1, 3.24, 9.98], [-0.54, 8.06, 10.13], [-0.81, 5.38, 10.22], [1.08, 2.35, 10.7], [4.34, 2.35, 10.7], [3.86, 9.28, 11.14], [3.52, 6.59, 11.25], [1.31, 1.39, 11.34], [4.58, 1.48, 11.44], [2.43, 6.24, 11.5], [1.33, 5.9, 11.76], [5.37, 4.38, 12.81], [4.27, 4.04, 13.07], [2.16, 8.85, 13.18], [-1.11, 8.87, 13.2], [3.18, 3.69, 13.31], [2.85, 1.01, 13.46], [2.43, 7.93, 13.86], [-0.84, 7.93, 13.86], [1.0, 4.89, 14.25], [0.68, 2.21, 14.41], [2.7, 6.99, 14.51], [-0.57, 7.01, 14.54], [-0.42, 1.85, 14.64], [5.02, 1.52, 14.91], [0.26, 9.96, 15.95], [-0.84, 9.62, 16.22], [-0.69, 4.46, 16.32], [2.58, 4.48, 16.35], [-1.94, 9.27, 16.45], [4.27, 6.58, 16.61], [-0.42, 3.54, 17.0], [2.85, 3.54, 17.0], [4.69, 0.5, 17.4], [2.1, 7.78, 17.56], [-0.15, 2.6, 17.66], [3.12, 2.62, 17.69], [1.0, 7.43, 17.79], [-0.09, 7.09, 18.05], [3.95, 5.57, 19.1], [2.83, 5.23, 19.26], [2.91, 0.05, 19.39], [6.18, 0.15, 19.61], [1.72, 4.88, 19.38], [1.43, 2.23, 19.77], [0.85, 9.25, 20.25], [4.14, 9.15, 20.24], [-0.46, 6.11, 20.52], [-0.71, 3.41, 20.74], [1.04, 8.46, 21.1], [4.36, 8.21, 20.89], [4.76, 2.97, 20.97], [3.7, 2.56, 21.22], [1.24, 1.12, 22.26], [0.21, 0.84, 22.72], [4.58, 5.53, 22.66], [1.53, 5.59, 22.09], [5.71, 0.54, 23.2], [2.71, 7.89, 23.05], [4.78, 4.63, 23.37], [1.78, 4.76, 22.87], [3.37, 1.6, 23.91], [0.55, 7.12, 24.32], [4.97, 3.69, 24.06], [2.04, 3.97, 23.7], [-0.58, 7.43, 24.29], [-1.69, 7.77, 24.35], [0.48, 1.91, 43.74], [4.13, 3.28, 43.54], [-0.99, 6.93, 43.52], [-0.19, 8.99, 43.36], [2.71, 1.58, 43.38], [1.21, 6.52, 43.18], [1.65, 8.4, 42.69], [-0.55, 3.27, 42.77], [4.55, 0.29, 42.71], [3.02, 5.08, 42.63], [3.67, 7.68, 42.35], [0.25, 0.07, 42.36], [1.37, 3.79, 41.87], [5.38, 5.15, 42.1], [2.03, 1.01, 41.1], [5.81, 2.39, 40.91], [0.6, 5.91, 40.84], [1.42, 8.18, 40.65], [4.26, 0.88, 40.44], [2.85, 5.67, 40.34], [3.42, 7.57, 40.15], [1.25, 2.63, 40.14], [3.94, 9.49, 40.04], [4.73, 4.37, 39.85], [-1.18, 6.92, 39.53], [-0.38, 9.22, 39.49], [3.15, 2.87, 39.23], [0.44, 4.27, 39.21], [3.67, 0.17, 38.32], [0.97, 1.58, 38.31], [2.2, 5.21, 38.09], [3.05, 7.46, 38.03], [5.93, 0.08, 37.71], [4.45, 4.9, 37.57], [-1.52, 6.8, 37.41], [2.88, 1.82, 37.41], [-0.95, 8.7, 37.25], [-0.16, 3.55, 37.1], [0.44, 6.14, 36.79], [1.3, 8.39, 36.72], [4.8, 2.05, 36.51], [2.09, 3.46, 36.5], [3.06, 9.34, 35.56], [2.62, 0.79, 35.55], [3.85, 4.42, 35.34], [4.7, 6.67, 35.28], [-1.23, 9.25, 34.96], [-0.44, 4.11, 34.82], [0.13, 6.01, 34.66], [4.53, 1.03, 34.66], [0.7, 7.91, 34.5], [1.49, 2.76, 34.35], [2.1, 5.35, 34.03], [2.95, 7.6, 33.97], [-0.09, 1.26, 33.76], [3.74, 2.67, 33.75], [-1.83, 8.55, 32.81], [2.0, 9.97, 32.8], [5.5, 3.63, 32.59], [-0.19, 5.88, 32.52], [0.43, 8.46, 32.21], [1.21, 3.32, 32.06], [1.78, 5.22, 31.9], [6.18, 0.24, 31.9], [2.35, 7.12, 31.74], [3.14, 1.97, 31.6], [3.75, 4.56, 31.28], [4.6, 6.81, 31.22], [1.56, 0.47, 31.01], [5.39, 1.88, 31.0], [-0.17, 7.77, 30.08], [3.65, 9.15, 30.08], [0.62, 2.82, 29.83], [1.45, 5.1, 29.78], [2.08, 7.65, 29.46], [2.85, 2.54, 29.31], [3.4, 4.45, 29.16], [-1.0, 9.39, 29.17], [3.99, 6.36, 28.98], [4.8, 1.23, 28.85], [5.34, 3.75, 28.63], [-0.3, 6.07, 28.48], [0.97, 9.71, 28.33], [0.46, 1.02, 28.22], [1.49, 6.96, 27.27], [-1.12, 8.33, 27.36], [2.24, 2.01, 27.12], [3.13, 4.34, 27.01], [3.8, 6.94, 26.66], [4.42, 1.78, 26.35], [5.13, 3.63, 26.54], [0.79, 8.75, 26.52], [-0.92, 5.53, 26.32], [6.39, 0.45, 25.92], [0.47, 2.99, 26.16], [1.24, 5.05, 25.8], [2.56, 8.8, 25.54], [2.12, 0.25, 25.48]], "largest_force_eV_per_A": 0.063}, "notes_on_the_results": {"warnings": ["The interface has rearranged, moving an atom of N in SrN₆ by 1.9 Å. The work includes that, and another search could end elsewhere."]}, "run_times": ["structure search with the learned potential PET-MAD and D3 (182 atoms): 629 s on 16 vCPUs (AMD EPYC).", "r²SCAN+rVV10 potentials and edges of a bulk crystal in our DFT code, 2 runs (14 atoms): 7 to 17 s each on 16 vCPUs (AMD EPYC, Intel Xeon).", "HSE06 band edges of a bulk crystal in our DFT code, 2 runs (14 atoms): 13 s each on 16 vCPUs (AMD EPYC).", "r²SCAN+rVV10 relaxation of a slab in our DFT code, 3 runs (84 to 182 atoms): 47 to 1,699 s each on 16 vCPUs (AMD EPYC, Intel Xeon).", "r²SCAN+rVV10 single point of a slab in our DFT code, 3 runs (84 to 182 atoms): 28 to 174 s each on 16 vCPUs (AMD EPYC)."]}